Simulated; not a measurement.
{"series": "Thermal ALD on Ir(111) from IrCl(CO)3", "what_changes": "the co-reactant", "about": "These values are gathered from the members' own records, and the series may have further members that aren't given here. A pair of members is compared in the methods that have both. The methods disagree on it if two put it in opposite orders, each by more than any stated margin, and it's otherwise too close to tell if one is within that margin. Signs are counted likewise. A percentage is null where the mean size is within the margin. Agreement between methods doesn't show that they're right.", "quantities": [{"quantity": "the lowest temperature at which the film grows, limited or not, in K", "methods_and_checks": ["Our own mean-field simulations of thermal ALD on one face of the film, every 25 °C from 50 to 650 °C, with rate constants from plane-wave DFT: rev-vdW-DF2's structures and vibrations, and each functional's single points. Doses are 10 Pa of the precursor for 2 s and 100 Pa of each co-reactant for 10 s. optB88-vdW is close kin to rev-vdW-DF2, and RPBE has no dispersion, which can give a molecule a false barrier to landing. The model has only the film's own surface and buries free carbon only where a quantity says so, so it can miss the decomposition that ends a real window. It assumes that by-products never return, so that an uphill cycle can run, that a dose of Si or B limits itself, and that just one layer of a compound film can react in a cycle, and mixes freely. It also assumes that H and a co-reactant's own species don't crowd the precursor's, though in DFT's layers they do. Many windows rest on that, so a note gives rev-vdW-DF2's value with shared crowding where it differs. Each cycle has its own list of steps, whose choice can change a carbon-bearing precursor's growth hundreds of times, and decide whether there is any. A full layer can jam, since a step's products need their whole size in it, which can give a false lack of growth. Growth counts as the film's where it's near its composition, the precursor doesn't go on depositing with its residues, and no one foreign solid stays favoured, with over one atom a nm² of its foreign elements on the face, through all the doses (in unlimited growth, the precursor's) of the last cycle, or of most of the last ones where they swing. One usually is after some dose, so a real film may be impure. Growth doesn't count as self-limited where a longer dose of the precursor, or of a co-reactant with Al or Zn, was found to raise the deposit steeply, to several layers. All four functionals put every checked deposition from a halide, a carbonyl or RuO4 too far uphill, by about half of its enthalpy's mean size, so a lack of growth, or etching, may be false even where they agree. This model missed our pass mark against published processes (70% of each outcome right, and temperatures within 50 K, better than guessing their median and 75% in order). So did an earlier version, whose cases guided its changes. It ran at its own doses, on flat faces, and is fitted to no case, but wasn't built blind to any. Growth counted, self-limited or not, at any temperature that the paper tried, unless one foreign solid stayed favoured. The figures are rev-vdW-DF2's. Its new cases are too few for a pass. Of 6 processes that grew the metal, it grew it in 3, but all of those are just old cases with one more dose. In 6 that grew an oxide or a nitride, it grew no metal, but nothing else either. For 7 precursors, its temperatures of decomposition were a mean 219 K from the published ones (42% of the absolute temperature; +162 K with its sign), or 120 K (23%; +40 K) if their carbon can become graphite, against 85 K for guessing their median. Many of the published ones are only upper bounds, and one is disputed. On the old cases, which are no test of the changes, it grew the metal in 19 of the 24 that did (RPBE in 4, and rev-vdW-DF2 in 2 if every adsorbate crowds every other), and wrongly in 3 of the 11 that didn't. It was off by 78 K (16%; +58 K) in 18 lowest reported temperatures of growth, against 47 K for guessing, and by 267 K (50%; +255 K) in 8 of decomposition, or 126 K (24%; +37 K) with graphite, against 86 K. Temperatures outside 50 to 650 °C count as those ends, and without graphite 9 of the 15 precursors didn't decompose below 650 °C. Most of the processes that grew the metal burn the ligands of Ru, Rh or Ir, and none confirms the model's growth from a chloride, or of a silicide or an aluminide. The model also missed our pass mark on published processes for Co, Cu, Ni, Pt, W and four nitrides, with no silicide or aluminide among them. They were listed beforehand, but the model was then changed after runs on closely related cycles, and a few weren't calculated. In rev-vdW-DF2 it grew the metal in 13 of 15 that did (7 if every adsorbate crowds every other, and 4 in RPBE), though two of those were only a Cu precursor's own decomposition. The count stayed at 13 until more of nitrogen's steps were added, which made it 14, but that came after these results had been seen, so the gain is no test. It grew the metal in just 2 of 12 more that had been set aside as poorer tests. It grew a conducting nitride in 2 of 10 that did, and only from 450 °C. Of 28 that gave an oxide, another nitride or nothing, it wrongly grew the conductor in 11 (4 with that crowding), and nothing in 14. With O₂ or O₃ as the only co-reactant, all 12 processes of Co, Cu, Ni and W really gave oxides, but it gave the metal in 7. It was off by a mean 122 K (23% of the absolute temperature; +89 K with its sign) in 11 lowest reported temperatures of growth, most of all on the nitrides, against 79 K for guessing their median. In 11 temperatures of decomposition, many only bounds and none on Cu or Ni, it was off by 264 K (51%; +264 K), or 135 K (26%; +84 K) with graphite, against 66 K. Those figures count as 650 °C the 2 that didn't grow below that, and the 7 that didn't decompose (1 with graphite)."], "members": [{"member": "(CH3)2NNH2", "note": "None up to 923 K in rev-vdW-DF2 and optB88-vdW. With shared crowding, 448 K. The cycles already deposit from 448 K in rev-vdW-DF2 (solid C), 448 K in r²SCAN+rVV10 (solid C) and 473 K in optB88-vdW (solid C), and only the favouring of that solid keeps this from counting. How much of it would form wasn't calculated. The precursor's carbon has no sink in the model's main runs, so any that stays shuts the face, and limits the growth by assumption. A lack of deposition by the precursor alone, or a window's upper end, is therefore no sign that it's stable. Only bare C atoms and chains become graphite, so any other fragments can jam the face, and delay that by over 100 K. IrCl3 (which is assumed to be as volatile as IrI3) leaves as fast as its vapour pressure in the model allows at 525 to 625 °C in rev-vdW-DF2; 575 to 650 °C in r²SCAN+rVV10; 550 to 650 °C in optB88-vdW. That rate is an upper bound, and the pressure can be several powers of ten off, so any etching, onset or end of growth there is unsure. Growth counts as self-limited at 275 °C in r²SCAN+rVV10, though it's unlimited at a lower temperature. Only thresholds tell the two apart, so it may still rise in step with the dose. At 250 °C in r²SCAN+rVV10 the face grows under a layer of IrCl3*, whose volatility is assumed and whose size is rough, so that growth may be false.", "r²SCAN+rVV10": 523.0, "RPBE": 473.0}, {"member": "(CH3)3CNH2", "note": "The precursor's carbon has no sink in the model's main runs, so any that stays shuts the face, and limits the growth by assumption. A lack of deposition by the precursor alone, or a window's upper end, is therefore no sign that it's stable. Only bare C atoms and chains become graphite, so any other fragments can jam the face, and delay that by over 100 K. IrCl3 (which is assumed to be as volatile as IrI3) leaves as fast as its vapour pressure in the model allows at 525 to 625 °C in rev-vdW-DF2; 575 to 650 °C in r²SCAN+rVV10; 550 to 650 °C in optB88-vdW. That rate is an upper bound, and the pressure can be several powers of ten off, so any etching, onset or end of growth there is unsure.", "rev-vdW-DF2": 473.0, "r²SCAN+rVV10": 523.0, "optB88-vdW": 473.0, "RPBE": 473.0}, {"member": "AlH3(N(CH3)3)", "note": "None up to 923 K in rev-vdW-DF2, r²SCAN+rVV10, optB88-vdW and RPBE. With shared crowding, 473 K. The cycles already deposit from 398 K in rev-vdW-DF2 (solid C), 448 K in r²SCAN+rVV10 (solid C) and 398 K in optB88-vdW (solid C), and only the favouring of that solid keeps this from counting. How much of it would form wasn't calculated. The precursor's carbon has no sink in the model's main runs, so any that stays shuts the face, and limits the growth by assumption. A lack of deposition by the precursor alone, or a window's upper end, is therefore no sign that it's stable. Only bare C atoms and chains become graphite, so any other fragments can jam the face, and delay that by over 100 K. That rate is an upper bound, and the pressure can be several powers of ten off, so any etching, onset or end of growth there is unsure. Such swings need the model's uniform layer, and may not be real."}, {"member": "B2H6", "note": "With shared crowding, 573 K. The cycles already deposit from 348 K in rev-vdW-DF2 (solid IrB), 373 K in r²SCAN+rVV10 (solid IrB), 348 K in optB88-vdW (solid IrB) and 473 K in RPBE (solid B), and only the favouring of that solid keeps this from counting. How much of it would form wasn't calculated. The model keeps such atoms on top, for another dose to remove, so a real film may be less pure, or that solid. The precursor's carbon has no sink in the model's main runs, so any that stays shuts the face, and limits the growth by assumption. A lack of deposition by the precursor alone, or a window's upper end, is therefore no sign that it's stable. Only bare C atoms and chains become graphite, so any other fragments can jam the face, and delay that by over 100 K. IrCl3 (which is assumed to be as volatile as IrI3) leaves as fast as its vapour pressure in the model allows at 525 to 600 °C in rev-vdW-DF2; 575 to 650 °C in r²SCAN+rVV10; 550 to 650 °C in optB88-vdW. That rate is an upper bound, and the pressure can be several powers of ten off, so any etching, onset or end of growth there is unsure. It may be saturated, since one layer of Si or B can reduce about 70. Near or below the simulated amounts of B*, DFT's layers rebuild the face or react, so their saturation is unsure, and a real face may go on reacting.", "rev-vdW-DF2": 373.0, "r²SCAN+rVV10": 398.0, "optB88-vdW": 373.0, "RPBE": 523.0}, {"member": "CH3CH(CH3)OH", "note": "The precursor's carbon has no sink in the model's main runs, so any that stays shuts the face, and limits the growth by assumption. A lack of deposition by the precursor alone, or a window's upper end, is therefore no sign that it's stable. Only bare C atoms and chains become graphite, so any other fragments can jam the face, and delay that by over 100 K. IrCl3 (which is assumed to be as volatile as IrI3) leaves as fast as its vapour pressure in the model allows at 525 to 625 °C in rev-vdW-DF2; 575 to 650 °C in r²SCAN+rVV10; 550 to 650 °C in optB88-vdW. That rate is an upper bound, and the pressure can be several powers of ten off, so any etching, onset or end of growth there is unsure.", "rev-vdW-DF2": 473.0, "r²SCAN+rVV10": 523.0, "optB88-vdW": 423.0, "RPBE": 473.0}, {"member": "CH3CH2I and then H2", "note": "With shared crowding, 373 K. The cycles already deposit from 373 K in rev-vdW-DF2 (solid C), 398 K in r²SCAN+rVV10 (solid C) and 373 K in optB88-vdW (solid C), and only the favouring of that solid keeps this from counting. How much of it would form wasn't calculated. The precursor's carbon has no sink in the model's main runs, so any that stays shuts the face, and limits the growth by assumption. A lack of deposition by the precursor alone, or a window's upper end, is therefore no sign that it's stable. Only bare C atoms and chains become graphite, so any other fragments can jam the face, and delay that by over 100 K. IrCl3 (which is assumed to be as volatile as IrI3) leaves as fast as its vapour pressure in the model allows at 525 to 625 °C in rev-vdW-DF2; 575 to 650 °C in r²SCAN+rVV10; 550 to 650 °C in optB88-vdW. That rate is an upper bound, and the pressure can be several powers of ten off, so any etching, onset or end of growth there is unsure.", "rev-vdW-DF2": 498.0, "r²SCAN+rVV10": 423.0, "optB88-vdW": 473.0, "RPBE": 473.0}, {"member": "CH3CH2OH", "note": "The precursor's carbon has no sink in the model's main runs, so any that stays shuts the face, and limits the growth by assumption. A lack of deposition by the precursor alone, or a window's upper end, is therefore no sign that it's stable. Only bare C atoms and chains become graphite, so any other fragments can jam the face, and delay that by over 100 K. IrCl3 (which is assumed to be as volatile as IrI3) leaves as fast as its vapour pressure in the model allows at 525 to 625 °C in rev-vdW-DF2; 575 to 650 °C in r²SCAN+rVV10; 550 to 650 °C in optB88-vdW. That rate is an upper bound, and the pressure can be several powers of ten off, so any etching, onset or end of growth there is unsure.", "rev-vdW-DF2": 473.0, "r²SCAN+rVV10": 523.0, "optB88-vdW": 473.0, "RPBE": 473.0}, {"member": "CH3OH", "note": "The precursor's carbon has no sink in the model's main runs, so any that stays shuts the face, and limits the growth by assumption. A lack of deposition by the precursor alone, or a window's upper end, is therefore no sign that it's stable. Only bare C atoms and chains become graphite, so any other fragments can jam the face, and delay that by over 100 K. IrCl3 (which is assumed to be as volatile as IrI3) leaves as fast as its vapour pressure in the model allows at 525 to 625 °C in rev-vdW-DF2; 575 to 650 °C in r²SCAN+rVV10; 550 to 650 °C in optB88-vdW. That rate is an upper bound, and the pressure can be several powers of ten off, so any etching, onset or end of growth there is unsure.", "rev-vdW-DF2": 473.0, "r²SCAN+rVV10": 523.0, "optB88-vdW": 473.0, "RPBE": 473.0}, {"member": "H2", "note": "The precursor's carbon has no sink in the model's main runs, so any that stays shuts the face, and limits the growth by assumption. A lack of deposition by the precursor alone, or a window's upper end, is therefore no sign that it's stable. Only bare C atoms and chains become graphite, so any other fragments can jam the face, and delay that by over 100 K. IrCl3 (which is assumed to be as volatile as IrI3) leaves as fast as its vapour pressure in the model allows at 525 to 600 °C in rev-vdW-DF2; 575 to 650 °C in r²SCAN+rVV10; 550 to 650 °C in optB88-vdW. That rate is an upper bound, and the pressure can be several powers of ten off, so any etching, onset or end of growth there is unsure.", "rev-vdW-DF2": 373.0, "r²SCAN+rVV10": 398.0, "optB88-vdW": 373.0, "RPBE": 473.0}, {"member": "H2O", "note": "The precursor's carbon has no sink in the model's main runs, so any that stays shuts the face, and limits the growth by assumption. A lack of deposition by the precursor alone, or a window's upper end, is therefore no sign that it's stable. Only bare C atoms and chains become graphite, so any other fragments can jam the face, and delay that by over 100 K. IrCl3 (which is assumed to be as volatile as IrI3) leaves as fast as its vapour pressure in the model allows at 525 to 600 °C in rev-vdW-DF2; 575 to 650 °C in r²SCAN+rVV10; 550 to 650 °C in optB88-vdW. That rate is an upper bound, and the pressure can be several powers of ten off, so any etching, onset or end of growth there is unsure. Growth counts as self-limited at 275 to 300 °C in r²SCAN+rVV10; 250 °C in optB88-vdW, though it's unlimited at a lower temperature. Only thresholds tell the two apart, so it may still rise in step with the dose.", "rev-vdW-DF2": 473.0, "r²SCAN+rVV10": 523.0, "optB88-vdW": 473.0, "RPBE": 473.0}, {"member": "H2O2", "note": "The model keeps such atoms on top, for another dose to remove, so a real film may be less pure, or that solid. The precursor's carbon has no sink in the model's main runs, so any that stays shuts the face, and limits the growth by assumption. A lack of deposition by the precursor alone, or a window's upper end, is therefore no sign that it's stable. Only bare C atoms and chains become graphite, so any other fragments can jam the face, and delay that by over 100 K. IrCl3 (which is assumed to be as volatile as IrI3) or IrO2 or IrO3 leaves as fast as its vapour pressure in the model allows at 325 to 600 and 650 °C in rev-vdW-DF2; 500 to 650 °C in r²SCAN+rVV10; 325 to 650 °C in optB88-vdW. That rate is an upper bound, and the pressure can be several powers of ten off, so any etching, onset or end of growth there is unsure.", "rev-vdW-DF2": 473.0, "r²SCAN+rVV10": 498.0, "optB88-vdW": 473.0, "RPBE": 648.0}, {"member": "HCHO", "note": "The cycles already deposit from 398 K in rev-vdW-DF2 (solid C), 423 K in r²SCAN+rVV10 (solid C) and 398 K in optB88-vdW (solid C), and only the favouring of that solid keeps this from counting. How much of it would form wasn't calculated. The model keeps such atoms on top, for another dose to remove, so a real film may be less pure, or that solid. The precursor's carbon has no sink in the model's main runs, so any that stays shuts the face, and limits the growth by assumption. A lack of deposition by the precursor alone, or a window's upper end, is therefore no sign that it's stable. Only bare C atoms and chains become graphite, so any other fragments can jam the face, and delay that by over 100 K. IrCl3 (which is assumed to be as volatile as IrI3) leaves as fast as its vapour pressure in the model allows at 525 to 625 °C in rev-vdW-DF2; 575 to 650 °C in r²SCAN+rVV10; 550 to 650 °C in optB88-vdW. That rate is an upper bound, and the pressure can be several powers of ten off, so any etching, onset or end of growth there is unsure.", "rev-vdW-DF2": 423.0, "r²SCAN+rVV10": 473.0, "optB88-vdW": 423.0, "RPBE": 473.0}, {"member": "HCOOH", "note": "The cycles already deposit from 398 K in r²SCAN+rVV10 (solid C), and only the favouring of that solid keeps this from counting. How much of it would form wasn't calculated. The model keeps such atoms on top, for another dose to remove, so a real film may be less pure, or that solid. The precursor's carbon has no sink in the model's main runs, so any that stays shuts the face, and limits the growth by assumption. A lack of deposition by the precursor alone, or a window's upper end, is therefore no sign that it's stable. Only bare C atoms and chains become graphite, so any other fragments can jam the face, and delay that by over 100 K. IrCl3 (which is assumed to be as volatile as IrI3) leaves as fast as its vapour pressure in the model allows at 525 to 600 °C in rev-vdW-DF2; 575 to 650 °C in r²SCAN+rVV10; 550 to 650 °C in optB88-vdW. That rate is an upper bound, and the pressure can be several powers of ten off, so any etching, onset or end of growth there is unsure.", "rev-vdW-DF2": 373.0, "r²SCAN+rVV10": 473.0, "optB88-vdW": 348.0, "RPBE": 473.0}, {"member": "HI and then H2", "note": "The precursor's carbon has no sink in the model's main runs, so any that stays shuts the face, and limits the growth by assumption. A lack of deposition by the precursor alone, or a window's upper end, is therefore no sign that it's stable. Only bare C atoms and chains become graphite, so any other fragments can jam the face, and delay that by over 100 K. IrCl3 (which is assumed to be as volatile as IrI3) leaves as fast as its vapour pressure in the model allows at 525 to 600 °C in rev-vdW-DF2; 575 to 650 °C in r²SCAN+rVV10; 550 to 650 °C in optB88-vdW. That rate is an upper bound, and the pressure can be several powers of ten off, so any etching, onset or end of growth there is unsure.", "rev-vdW-DF2": 373.0, "r²SCAN+rVV10": 398.0, "optB88-vdW": 373.0, "RPBE": 473.0}, {"member": "N2H4", "note": "With shared crowding, 423 K. The precursor's carbon has no sink in the model's main runs, so any that stays shuts the face, and limits the growth by assumption. A lack of deposition by the precursor alone, or a window's upper end, is therefore no sign that it's stable. Only bare C atoms and chains become graphite, so any other fragments can jam the face, and delay that by over 100 K. IrCl3 (which is assumed to be as volatile as IrI3) leaves as fast as its vapour pressure in the model allows at 525 to 600 °C in rev-vdW-DF2; 575 to 650 °C in r²SCAN+rVV10; 550 to 650 °C in optB88-vdW. That rate is an upper bound, and the pressure can be several powers of ten off, so any etching, onset or end of growth there is unsure. Near or below the simulated amounts of NH*, DFT's layers rebuild the face or react, so their saturation is unsure, and a real face may go on reacting.", "rev-vdW-DF2": 373.0, "r²SCAN+rVV10": 398.0, "optB88-vdW": 373.0, "RPBE": 473.0}, {"member": "N2O", "note": "With shared crowding, 473 K. The precursor's carbon has no sink in the model's main runs, so any that stays shuts the face, and limits the growth by assumption. A lack of deposition by the precursor alone, or a window's upper end, is therefore no sign that it's stable. Only bare C atoms and chains become graphite, so any other fragments can jam the face, and delay that by over 100 K. IrCl3 (which is assumed to be as volatile as IrI3) or IrO3 leaves as fast as its vapour pressure in the model allows at 325 to 475 and 525 to 600 °C in rev-vdW-DF2; 500 to 650 °C in r²SCAN+rVV10; 325 to 650 °C in optB88-vdW. That rate is an upper bound, and the pressure can be several powers of ten off, so any etching, onset or end of growth there is unsure.", "rev-vdW-DF2": 448.0, "r²SCAN+rVV10": 498.0, "optB88-vdW": 448.0, "RPBE": 473.0}, {"member": "NH3", "note": "The precursor's carbon has no sink in the model's main runs, so any that stays shuts the face, and limits the growth by assumption. A lack of deposition by the precursor alone, or a window's upper end, is therefore no sign that it's stable. Only bare C atoms and chains become graphite, so any other fragments can jam the face, and delay that by over 100 K. IrCl3 (which is assumed to be as volatile as IrI3) leaves as fast as its vapour pressure in the model allows at 525 to 600 °C in rev-vdW-DF2; 575 to 650 °C in r²SCAN+rVV10; 550 to 650 °C in optB88-vdW. That rate is an upper bound, and the pressure can be several powers of ten off, so any etching, onset or end of growth there is unsure.", "rev-vdW-DF2": 473.0, "r²SCAN+rVV10": 523.0, "optB88-vdW": 473.0, "RPBE": 473.0}, {"member": "NH3 and then H2", "note": "The precursor's carbon has no sink in the model's main runs, so any that stays shuts the face, and limits the growth by assumption. A lack of deposition by the precursor alone, or a window's upper end, is therefore no sign that it's stable. Only bare C atoms and chains become graphite, so any other fragments can jam the face, and delay that by over 100 K. IrCl3 (which is assumed to be as volatile as IrI3) leaves as fast as its vapour pressure in the model allows at 525 to 600 °C in rev-vdW-DF2; 575 to 650 °C in r²SCAN+rVV10; 550 to 650 °C in optB88-vdW. That rate is an upper bound, and the pressure can be several powers of ten off, so any etching, onset or end of growth there is unsure.", "rev-vdW-DF2": 373.0, "r²SCAN+rVV10": 398.0, "optB88-vdW": 373.0, "RPBE": 473.0}, {"member": "O2", "note": "None up to 923 K in RPBE. The model keeps such atoms on top, for another dose to remove, so a real film may be less pure, or that solid. The precursor's carbon has no sink in the model's main runs, so any that stays shuts the face, and limits the growth by assumption. A lack of deposition by the precursor alone, or a window's upper end, is therefore no sign that it's stable. Only bare C atoms and chains become graphite, so any other fragments can jam the face, and delay that by over 100 K. IrCl3 (which is assumed to be as volatile as IrI3) or IrO2 or IrO3 leaves as fast as its vapour pressure in the model allows at 325 to 650 °C in rev-vdW-DF2; 500 to 650 °C in r²SCAN+rVV10; 325 to 650 °C in optB88-vdW. That rate is an upper bound, and the pressure can be several powers of ten off, so any etching, onset or end of growth there is unsure.", "rev-vdW-DF2": 473.0, "r²SCAN+rVV10": 523.0, "optB88-vdW": 473.0}, {"member": "O2 and then CH3OH", "note": "None up to 923 K in RPBE. The model keeps such atoms on top, for another dose to remove, so a real film may be less pure, or that solid. The precursor's carbon has no sink in the model's main runs, so any that stays shuts the face, and limits the growth by assumption. A lack of deposition by the precursor alone, or a window's upper end, is therefore no sign that it's stable. Only bare C atoms and chains become graphite, so any other fragments can jam the face, and delay that by over 100 K. IrCl3 (which is assumed to be as volatile as IrI3) or IrO2 or IrO3 leaves as fast as its vapour pressure in the model allows at 325 to 650 °C in rev-vdW-DF2; 500 to 650 °C in r²SCAN+rVV10; 325 to 650 °C in optB88-vdW. That rate is an upper bound, and the pressure can be several powers of ten off, so any etching, onset or end of growth there is unsure.", "rev-vdW-DF2": 448.0, "r²SCAN+rVV10": 523.0, "optB88-vdW": 448.0}, {"member": "O2 and then H2", "note": "None up to 923 K in RPBE. With shared crowding, 398 K. The model keeps such atoms on top, for another dose to remove, so a real film may be less pure, or that solid. The precursor's carbon has no sink in the model's main runs, so any that stays shuts the face, and limits the growth by assumption. A lack of deposition by the precursor alone, or a window's upper end, is therefore no sign that it's stable. Only bare C atoms and chains become graphite, so any other fragments can jam the face, and delay that by over 100 K. IrCl3 (which is assumed to be as volatile as IrI3) or IrO2 or IrO3 leaves as fast as its vapour pressure in the model allows at 325 to 650 °C in rev-vdW-DF2; 500 to 650 °C in r²SCAN+rVV10; 325 to 650 °C in optB88-vdW. That rate is an upper bound, and the pressure can be several powers of ten off, so any etching, onset or end of growth there is unsure.", "rev-vdW-DF2": 373.0, "r²SCAN+rVV10": 373.0, "optB88-vdW": 373.0}, {"member": "O2 and then NH3", "note": "None up to 923 K in RPBE. With shared crowding, 448 K. The model keeps such atoms on top, for another dose to remove, so a real film may be less pure, or that solid. The precursor's carbon has no sink in the model's main runs, so any that stays shuts the face, and limits the growth by assumption. A lack of deposition by the precursor alone, or a window's upper end, is therefore no sign that it's stable. Only bare C atoms and chains become graphite, so any other fragments can jam the face, and delay that by over 100 K. IrCl3 (which is assumed to be as volatile as IrI3) or IrO2 or IrO3 leaves as fast as its vapour pressure in the model allows at 325 to 650 °C in rev-vdW-DF2; 500 to 650 °C in r²SCAN+rVV10; 325 to 650 °C in optB88-vdW. That rate is an upper bound, and the pressure can be several powers of ten off, so any etching, onset or end of growth there is unsure.", "rev-vdW-DF2": 423.0, "r²SCAN+rVV10": 498.0, "optB88-vdW": 398.0}, {"member": "O3", "note": "None up to 923 K in RPBE. At 275 °C rev-vdW-DF2 favours solid IrO2 after O3, by 1.02 eV an atom. The model keeps such atoms on top, for another dose to remove, so a real film may be less pure, or that solid. The precursor's carbon has no sink in the model's main runs, so any that stays shuts the face, and limits the growth by assumption. A lack of deposition by the precursor alone, or a window's upper end, is therefore no sign that it's stable. Only bare C atoms and chains become graphite, so any other fragments can jam the face, and delay that by over 100 K. IrCl3 (which is assumed to be as volatile as IrI3) or IrO2 or IrO3 leaves as fast as its vapour pressure in the model allows at 325 to 350 and 425 to 650 °C in rev-vdW-DF2; 500 to 650 °C in r²SCAN+rVV10; 325 to 650 °C in optB88-vdW. That rate is an upper bound, and the pressure can be several powers of ten off, so any etching, onset or end of growth there is unsure. At 50 °C that gas's vapour pressure is about 1e-21 Pa in rev-vdW-DF2, 1e-30 Pa in r²SCAN+rVV10, 1e-22 Pa in optB88-vdW and 1e2 Pa in RPBE. Near or below the simulated amounts of O*, DFT's layers rebuild the face or react, so their saturation is unsure, and a real face may go on reacting.", "rev-vdW-DF2": 548.0, "r²SCAN+rVV10": 498.0, "optB88-vdW": 548.0}, {"member": "O3 and then H2", "note": "With shared crowding, 423 K. The model keeps such atoms on top, for another dose to remove, so a real film may be less pure, or that solid. The precursor's carbon has no sink in the model's main runs, so any that stays shuts the face, and limits the growth by assumption. A lack of deposition by the precursor alone, or a window's upper end, is therefore no sign that it's stable. Only bare C atoms and chains become graphite, so any other fragments can jam the face, and delay that by over 100 K. IrCl3 (which is assumed to be as volatile as IrI3) or IrO2 or IrO3 leaves as fast as its vapour pressure in the model allows at 325 to 350 and 425 to 650 °C in rev-vdW-DF2; 500 to 650 °C in r²SCAN+rVV10; 325 to 650 °C in optB88-vdW. That rate is an upper bound, and the pressure can be several powers of ten off, so any etching, onset or end of growth there is unsure.", "rev-vdW-DF2": 373.0, "r²SCAN+rVV10": 373.0, "optB88-vdW": 373.0, "RPBE": 473.0}, {"member": "Si2H6", "note": "With shared crowding, none. The cycles already deposit from 348 K in rev-vdW-DF2 (solid Ir3Si4), 373 K in r²SCAN+rVV10 (solid Ir3Si4), 348 K in optB88-vdW (solid Ir4Si5) and 348 K in RPBE (solid Ir4Si5), and only the favouring of that solid keeps this from counting. How much of it would form wasn't calculated. The precursor's carbon has no sink in the model's main runs, so any that stays shuts the face, and limits the growth by assumption. A lack of deposition by the precursor alone, or a window's upper end, is therefore no sign that it's stable. Only bare C atoms and chains become graphite, so any other fragments can jam the face, and delay that by over 100 K. IrCl3 (which is assumed to be as volatile as IrI3) leaves as fast as its vapour pressure in the model allows at 525 to 600 °C in rev-vdW-DF2; 575 to 650 °C in r²SCAN+rVV10; 550 to 650 °C in optB88-vdW. That rate is an upper bound, and the pressure can be several powers of ten off, so any etching, onset or end of growth there is unsure. It may be saturated, since one layer of Si or B can reduce about 70. ", "rev-vdW-DF2": 448.0, "r²SCAN+rVV10": 498.0, "optB88-vdW": 448.0, "RPBE": 548.0}, {"member": "SiH(CH3)3", "note": "None up to 923 K in rev-vdW-DF2, r²SCAN+rVV10 and optB88-vdW. With shared crowding, 473 K. The cycles already deposit from 423 K in rev-vdW-DF2 (solid C), 448 K in r²SCAN+rVV10 (solid C) and 398 K in optB88-vdW (solid C), and only the favouring of that solid keeps this from counting. How much of it would form wasn't calculated. The precursor's carbon has no sink in the model's main runs, so any that stays shuts the face, and limits the growth by assumption. A lack of deposition by the precursor alone, or a window's upper end, is therefore no sign that it's stable. Only bare C atoms and chains become graphite, so any other fragments can jam the face, and delay that by over 100 K. IrCl3 (which is assumed to be as volatile as IrI3) leaves as fast as its vapour pressure in the model allows at 525 to 625 °C in rev-vdW-DF2; 575 to 650 °C in r²SCAN+rVV10; 550 to 650 °C in optB88-vdW. That rate is an upper bound, and the pressure can be several powers of ten off, so any etching, onset or end of growth there is unsure.", "RPBE": 473.0}, {"member": "SiH4", "note": "With shared crowding, none. The cycles already deposit from 373 K in rev-vdW-DF2 (solid Ir3Si4), 373 K in r²SCAN+rVV10 (solid Ir3Si5), 348 K in optB88-vdW (solid Ir3Si5) and 473 K in RPBE (solid Ir3Si5), and only the favouring of that solid keeps this from counting. How much of it would form wasn't calculated. The precursor's carbon has no sink in the model's main runs, so any that stays shuts the face, and limits the growth by assumption. A lack of deposition by the precursor alone, or a window's upper end, is therefore no sign that it's stable. Only bare C atoms and chains become graphite, so any other fragments can jam the face, and delay that by over 100 K. IrCl3 (which is assumed to be as volatile as IrI3) leaves as fast as its vapour pressure in the model allows at 525 to 600 °C in rev-vdW-DF2; 575 to 650 °C in r²SCAN+rVV10; 550 to 650 °C in optB88-vdW. That rate is an upper bound, and the pressure can be several powers of ten off, so any etching, onset or end of growth there is unsure. It may be saturated, since one layer of Si or B can reduce about 70. Only thresholds tell the two apart, so it may still rise in step with the dose.", "rev-vdW-DF2": 448.0, "r²SCAN+rVV10": 498.0, "optB88-vdW": 448.0, "RPBE": 548.0}, {"member": "Zn(C2H5)2", "note": "None up to 923 K in rev-vdW-DF2 and r²SCAN+rVV10. With shared crowding, 573 K. The cycles already deposit from 398 K in rev-vdW-DF2 (solid C), 923 K in r²SCAN+rVV10 (solid C), 373 K in optB88-vdW (solid C) and 348 K in RPBE (solid C), and only the favouring of that solid keeps this from counting. How much of it would form wasn't calculated. The precursor's carbon has no sink in the model's main runs, so any that stays shuts the face, and limits the growth by assumption. A lack of deposition by the precursor alone, or a window's upper end, is therefore no sign that it's stable. Only bare C atoms and chains become graphite, so any other fragments can jam the face, and delay that by over 100 K. That rate is an upper bound, and the pressure can be several powers of ten off, so any etching, onset or end of growth there is unsure. It may be saturated, since one layer of Zn can reduce about 45 of a monohalide. ", "optB88-vdW": 498.0, "RPBE": 473.0}, {"member": "chd", "note": "The cycles already deposit from 373 K in optB88-vdW (solid C), and only the favouring of that solid keeps this from counting. How much of it would form wasn't calculated. The precursor's carbon has no sink in the model's main runs, so any that stays shuts the face, and limits the growth by assumption. A lack of deposition by the precursor alone, or a window's upper end, is therefore no sign that it's stable. Only bare C atoms and chains become graphite, so any other fragments can jam the face, and delay that by over 100 K. IrCl3 (which is assumed to be as volatile as IrI3) leaves as fast as its vapour pressure in the model allows at 525 to 600 °C in rev-vdW-DF2; 575 to 650 °C in r²SCAN+rVV10; 550 to 650 °C in optB88-vdW. That rate is an upper bound, and the pressure can be several powers of ten off, so any etching, onset or end of growth there is unsure.", "rev-vdW-DF2": 373.0, "r²SCAN+rVV10": 398.0, "optB88-vdW": 473.0, "RPBE": 473.0}], "agreement": {"all methods but RPBE": {"on_each_member's_sign": {"disagree": 0}, "on_each_pair's_order": {"agree": 116, "disagree": 12, "too_close_to_tell": 172}}, "all methods": {"on_each_member's_sign": {"agree": 27, "disagree": 0}, "on_each_pair's_order": {"agree": 54, "disagree": 27, "too_close_to_tell": 259}}, "optB88-vdW against r²SCAN+rVV10": {"on_each_member's_sign": {"disagree": 0}, "on_each_pair's_order": {"agree": 116, "disagree": 8, "too_close_to_tell": 176}, "mean_difference": -35.0, "mean_absolute_difference_as_percent_of_the_mean_size": 10.5, "mean_absolute_difference_in_changes_between_members_as_percent_of_their_mean_size": 76.8}, "rev-vdW-DF2 against r²SCAN+rVV10": {"on_each_member's_sign": {"disagree": 0}, "on_each_pair's_order": {"agree": 138, "disagree": 7, "too_close_to_tell": 155}, "mean_difference": -34.0, "mean_absolute_difference_as_percent_of_the_mean_size": 9.4, "mean_absolute_difference_in_changes_between_members_as_percent_of_their_mean_size": 58.4}, "RPBE against r²SCAN+rVV10": {"on_each_member's_sign": {"agree": 21, "disagree": 0}, "on_each_pair's_order": {"agree": 22, "disagree": 10, "too_close_to_tell": 178}, "mean_absolute_difference_as_percent_of_the_mean_size": 13.0, "mean_absolute_difference_in_changes_between_members_as_percent_of_their_mean_size": 119.5}}}, {"quantity": "the width of the film's window of self-limited growth up to 400 °C, in K (25 for each temperature in it)", "methods_and_checks": ["Our own mean-field simulations of thermal ALD on one face of the film, every 25 °C from 50 to 650 °C, with rate constants from plane-wave DFT: rev-vdW-DF2's structures and vibrations, and each functional's single points. Doses are 10 Pa of the precursor for 2 s and 100 Pa of each co-reactant for 10 s. optB88-vdW is close kin to rev-vdW-DF2, and RPBE has no dispersion, which can give a molecule a false barrier to landing. The model has only the film's own surface and buries free carbon only where a quantity says so, so it can miss the decomposition that ends a real window. It assumes that by-products never return, so that an uphill cycle can run, that a dose of Si or B limits itself, and that just one layer of a compound film can react in a cycle, and mixes freely. It also assumes that H and a co-reactant's own species don't crowd the precursor's, though in DFT's layers they do. Many windows rest on that, so a note gives rev-vdW-DF2's value with shared crowding where it differs. Each cycle has its own list of steps, whose choice can change a carbon-bearing precursor's growth hundreds of times, and decide whether there is any. A full layer can jam, since a step's products need their whole size in it, which can give a false lack of growth. Growth counts as the film's where it's near its composition, the precursor doesn't go on depositing with its residues, and no one foreign solid stays favoured, with over one atom a nm² of its foreign elements on the face, through all the doses (in unlimited growth, the precursor's) of the last cycle, or of most of the last ones where they swing. One usually is after some dose, so a real film may be impure. Growth doesn't count as self-limited where a longer dose of the precursor, or of a co-reactant with Al or Zn, was found to raise the deposit steeply, to several layers. All four functionals put every checked deposition from a halide, a carbonyl or RuO4 too far uphill, by about half of its enthalpy's mean size, so a lack of growth, or etching, may be false even where they agree. This model missed our pass mark against published processes (70% of each outcome right, and temperatures within 50 K, better than guessing their median and 75% in order). So did an earlier version, whose cases guided its changes. It ran at its own doses, on flat faces, and is fitted to no case, but wasn't built blind to any. Growth counted, self-limited or not, at any temperature that the paper tried, unless one foreign solid stayed favoured. The figures are rev-vdW-DF2's. Its new cases are too few for a pass. Of 6 processes that grew the metal, it grew it in 3, but all of those are just old cases with one more dose. In 6 that grew an oxide or a nitride, it grew no metal, but nothing else either. For 7 precursors, its temperatures of decomposition were a mean 219 K from the published ones (42% of the absolute temperature; +162 K with its sign), or 120 K (23%; +40 K) if their carbon can become graphite, against 85 K for guessing their median. Many of the published ones are only upper bounds, and one is disputed. On the old cases, which are no test of the changes, it grew the metal in 19 of the 24 that did (RPBE in 4, and rev-vdW-DF2 in 2 if every adsorbate crowds every other), and wrongly in 3 of the 11 that didn't. It was off by 78 K (16%; +58 K) in 18 lowest reported temperatures of growth, against 47 K for guessing, and by 267 K (50%; +255 K) in 8 of decomposition, or 126 K (24%; +37 K) with graphite, against 86 K. Temperatures outside 50 to 650 °C count as those ends, and without graphite 9 of the 15 precursors didn't decompose below 650 °C. Most of the processes that grew the metal burn the ligands of Ru, Rh or Ir, and none confirms the model's growth from a chloride, or of a silicide or an aluminide. The model also missed our pass mark on published processes for Co, Cu, Ni, Pt, W and four nitrides, with no silicide or aluminide among them. They were listed beforehand, but the model was then changed after runs on closely related cycles, and a few weren't calculated. In rev-vdW-DF2 it grew the metal in 13 of 15 that did (7 if every adsorbate crowds every other, and 4 in RPBE), though two of those were only a Cu precursor's own decomposition. The count stayed at 13 until more of nitrogen's steps were added, which made it 14, but that came after these results had been seen, so the gain is no test. It grew the metal in just 2 of 12 more that had been set aside as poorer tests. It grew a conducting nitride in 2 of 10 that did, and only from 450 °C. Of 28 that gave an oxide, another nitride or nothing, it wrongly grew the conductor in 11 (4 with that crowding), and nothing in 14. With O₂ or O₃ as the only co-reactant, all 12 processes of Co, Cu, Ni and W really gave oxides, but it gave the metal in 7. It was off by a mean 122 K (23% of the absolute temperature; +89 K with its sign) in 11 lowest reported temperatures of growth, most of all on the nitrides, against 79 K for guessing their median. In 11 temperatures of decomposition, many only bounds and none on Cu or Ni, it was off by 264 K (51%; +264 K), or 135 K (26%; +84 K) with graphite, against 66 K. Those figures count as 650 °C the 2 that didn't grow below that, and the 7 that didn't decompose (1 with graphite)."], "members": [{"member": "(CH3)2NNH2", "note": "With shared crowding, 25 K. The precursor's carbon has no sink in the model's main runs, so any that stays shuts the face, and limits the growth by assumption. A lack of deposition by the precursor alone, or a window's upper end, is therefore no sign that it's stable. Only bare C atoms and chains become graphite, so any other fragments can jam the face, and delay that by over 100 K. IrCl3 (which is assumed to be as volatile as IrI3) leaves as fast as its vapour pressure in the model allows at 525 to 625 °C in rev-vdW-DF2; 575 to 650 °C in r²SCAN+rVV10; 550 to 650 °C in optB88-vdW. That rate is an upper bound, and the pressure can be several powers of ten off, so any etching, onset or end of growth there is unsure. Growth counts as self-limited at 275 °C in r²SCAN+rVV10, though it's unlimited at a lower temperature. Only thresholds tell the two apart, so it may still rise in step with the dose. At 250 °C in r²SCAN+rVV10 the face grows under a layer of IrCl3*, whose volatility is assumed and whose size is rough, so that growth may be false.", "rev-vdW-DF2": 0.0, "r²SCAN+rVV10": 0.0, "optB88-vdW": 0.0, "RPBE": 0.0}, {"member": "(CH3)3CNH2", "note": "The precursor's carbon has no sink in the model's main runs, so any that stays shuts the face, and limits the growth by assumption. A lack of deposition by the precursor alone, or a window's upper end, is therefore no sign that it's stable. Only bare C atoms and chains become graphite, so any other fragments can jam the face, and delay that by over 100 K. IrCl3 (which is assumed to be as volatile as IrI3) leaves as fast as its vapour pressure in the model allows at 525 to 625 °C in rev-vdW-DF2; 575 to 650 °C in r²SCAN+rVV10; 550 to 650 °C in optB88-vdW. That rate is an upper bound, and the pressure can be several powers of ten off, so any etching, onset or end of growth there is unsure.", "rev-vdW-DF2": 0.0, "r²SCAN+rVV10": 0.0, "optB88-vdW": 0.0, "RPBE": 0.0}, {"member": "AlH3(N(CH3)3)", "note": "With shared crowding, 25 K. The precursor's carbon has no sink in the model's main runs, so any that stays shuts the face, and limits the growth by assumption. A lack of deposition by the precursor alone, or a window's upper end, is therefore no sign that it's stable. Only bare C atoms and chains become graphite, so any other fragments can jam the face, and delay that by over 100 K. That rate is an upper bound, and the pressure can be several powers of ten off, so any etching, onset or end of growth there is unsure. Such swings need the model's uniform layer, and may not be real.", "rev-vdW-DF2": 0.0, "r²SCAN+rVV10": 0.0, "optB88-vdW": 0.0, "RPBE": 0.0}, {"member": "B2H6", "note": "With shared crowding, 0 K. The model keeps such atoms on top, for another dose to remove, so a real film may be less pure, or that solid. The precursor's carbon has no sink in the model's main runs, so any that stays shuts the face, and limits the growth by assumption. A lack of deposition by the precursor alone, or a window's upper end, is therefore no sign that it's stable. Only bare C atoms and chains become graphite, so any other fragments can jam the face, and delay that by over 100 K. IrCl3 (which is assumed to be as volatile as IrI3) leaves as fast as its vapour pressure in the model allows at 525 to 600 °C in rev-vdW-DF2; 575 to 650 °C in r²SCAN+rVV10; 550 to 650 °C in optB88-vdW. That rate is an upper bound, and the pressure can be several powers of ten off, so any etching, onset or end of growth there is unsure. It may be saturated, since one layer of Si or B can reduce about 70. Near or below the simulated amounts of B*, DFT's layers rebuild the face or react, so their saturation is unsure, and a real face may go on reacting.", "rev-vdW-DF2": 100.0, "optB88-vdW": 100.0, "RPBE": 0.0}, {"member": "CH3CH(CH3)OH", "note": "The precursor's carbon has no sink in the model's main runs, so any that stays shuts the face, and limits the growth by assumption. A lack of deposition by the precursor alone, or a window's upper end, is therefore no sign that it's stable. Only bare C atoms and chains become graphite, so any other fragments can jam the face, and delay that by over 100 K. IrCl3 (which is assumed to be as volatile as IrI3) leaves as fast as its vapour pressure in the model allows at 525 to 625 °C in rev-vdW-DF2; 575 to 650 °C in r²SCAN+rVV10; 550 to 650 °C in optB88-vdW. That rate is an upper bound, and the pressure can be several powers of ten off, so any etching, onset or end of growth there is unsure.", "rev-vdW-DF2": 0.0, "r²SCAN+rVV10": 0.0, "RPBE": 0.0}, {"member": "CH3CH2I and then H2", "note": "The precursor's carbon has no sink in the model's main runs, so any that stays shuts the face, and limits the growth by assumption. A lack of deposition by the precursor alone, or a window's upper end, is therefore no sign that it's stable. Only bare C atoms and chains become graphite, so any other fragments can jam the face, and delay that by over 100 K. IrCl3 (which is assumed to be as volatile as IrI3) leaves as fast as its vapour pressure in the model allows at 525 to 625 °C in rev-vdW-DF2; 575 to 650 °C in r²SCAN+rVV10; 550 to 650 °C in optB88-vdW. That rate is an upper bound, and the pressure can be several powers of ten off, so any etching, onset or end of growth there is unsure."}, {"member": "CH3CH2OH", "note": "The precursor's carbon has no sink in the model's main runs, so any that stays shuts the face, and limits the growth by assumption. A lack of deposition by the precursor alone, or a window's upper end, is therefore no sign that it's stable. Only bare C atoms and chains become graphite, so any other fragments can jam the face, and delay that by over 100 K. IrCl3 (which is assumed to be as volatile as IrI3) leaves as fast as its vapour pressure in the model allows at 525 to 625 °C in rev-vdW-DF2; 575 to 650 °C in r²SCAN+rVV10; 550 to 650 °C in optB88-vdW. That rate is an upper bound, and the pressure can be several powers of ten off, so any etching, onset or end of growth there is unsure.", "rev-vdW-DF2": 0.0, "r²SCAN+rVV10": 0.0, "optB88-vdW": 0.0, "RPBE": 0.0}, {"member": "CH3OH", "note": "The precursor's carbon has no sink in the model's main runs, so any that stays shuts the face, and limits the growth by assumption. A lack of deposition by the precursor alone, or a window's upper end, is therefore no sign that it's stable. Only bare C atoms and chains become graphite, so any other fragments can jam the face, and delay that by over 100 K. IrCl3 (which is assumed to be as volatile as IrI3) leaves as fast as its vapour pressure in the model allows at 525 to 625 °C in rev-vdW-DF2; 575 to 650 °C in r²SCAN+rVV10; 550 to 650 °C in optB88-vdW. That rate is an upper bound, and the pressure can be several powers of ten off, so any etching, onset or end of growth there is unsure.", "rev-vdW-DF2": 0.0, "r²SCAN+rVV10": 0.0, "optB88-vdW": 0.0, "RPBE": 0.0}, {"member": "H2", "note": "The precursor's carbon has no sink in the model's main runs, so any that stays shuts the face, and limits the growth by assumption. A lack of deposition by the precursor alone, or a window's upper end, is therefore no sign that it's stable. Only bare C atoms and chains become graphite, so any other fragments can jam the face, and delay that by over 100 K. IrCl3 (which is assumed to be as volatile as IrI3) leaves as fast as its vapour pressure in the model allows at 525 to 600 °C in rev-vdW-DF2; 575 to 650 °C in r²SCAN+rVV10; 550 to 650 °C in optB88-vdW. That rate is an upper bound, and the pressure can be several powers of ten off, so any etching, onset or end of growth there is unsure.", "RPBE": 0.0}, {"member": "H2O", "note": "The precursor's carbon has no sink in the model's main runs, so any that stays shuts the face, and limits the growth by assumption. A lack of deposition by the precursor alone, or a window's upper end, is therefore no sign that it's stable. Only bare C atoms and chains become graphite, so any other fragments can jam the face, and delay that by over 100 K. IrCl3 (which is assumed to be as volatile as IrI3) leaves as fast as its vapour pressure in the model allows at 525 to 600 °C in rev-vdW-DF2; 575 to 650 °C in r²SCAN+rVV10; 550 to 650 °C in optB88-vdW. That rate is an upper bound, and the pressure can be several powers of ten off, so any etching, onset or end of growth there is unsure. Growth counts as self-limited at 275 to 300 °C in r²SCAN+rVV10; 250 °C in optB88-vdW, though it's unlimited at a lower temperature. Only thresholds tell the two apart, so it may still rise in step with the dose.", "rev-vdW-DF2": 0.0, "RPBE": 0.0}, {"member": "H2O2", "note": "The model keeps such atoms on top, for another dose to remove, so a real film may be less pure, or that solid. The precursor's carbon has no sink in the model's main runs, so any that stays shuts the face, and limits the growth by assumption. A lack of deposition by the precursor alone, or a window's upper end, is therefore no sign that it's stable. Only bare C atoms and chains become graphite, so any other fragments can jam the face, and delay that by over 100 K. IrCl3 (which is assumed to be as volatile as IrI3) or IrO2 or IrO3 leaves as fast as its vapour pressure in the model allows at 325 to 600 and 650 °C in rev-vdW-DF2; 500 to 650 °C in r²SCAN+rVV10; 325 to 650 °C in optB88-vdW. That rate is an upper bound, and the pressure can be several powers of ten off, so any etching, onset or end of growth there is unsure.", "RPBE": 0.0}, {"member": "HCHO", "note": "The model keeps such atoms on top, for another dose to remove, so a real film may be less pure, or that solid. The precursor's carbon has no sink in the model's main runs, so any that stays shuts the face, and limits the growth by assumption. A lack of deposition by the precursor alone, or a window's upper end, is therefore no sign that it's stable. Only bare C atoms and chains become graphite, so any other fragments can jam the face, and delay that by over 100 K. IrCl3 (which is assumed to be as volatile as IrI3) leaves as fast as its vapour pressure in the model allows at 525 to 625 °C in rev-vdW-DF2; 575 to 650 °C in r²SCAN+rVV10; 550 to 650 °C in optB88-vdW. That rate is an upper bound, and the pressure can be several powers of ten off, so any etching, onset or end of growth there is unsure.", "rev-vdW-DF2": 100.0, "r²SCAN+rVV10": 100.0, "RPBE": 0.0}, {"member": "HCOOH", "note": "The model keeps such atoms on top, for another dose to remove, so a real film may be less pure, or that solid. The precursor's carbon has no sink in the model's main runs, so any that stays shuts the face, and limits the growth by assumption. A lack of deposition by the precursor alone, or a window's upper end, is therefore no sign that it's stable. Only bare C atoms and chains become graphite, so any other fragments can jam the face, and delay that by over 100 K. IrCl3 (which is assumed to be as volatile as IrI3) leaves as fast as its vapour pressure in the model allows at 525 to 600 °C in rev-vdW-DF2; 575 to 650 °C in r²SCAN+rVV10; 550 to 650 °C in optB88-vdW. That rate is an upper bound, and the pressure can be several powers of ten off, so any etching, onset or end of growth there is unsure.", "RPBE": 0.0}, {"member": "HI and then H2", "note": "The precursor's carbon has no sink in the model's main runs, so any that stays shuts the face, and limits the growth by assumption. A lack of deposition by the precursor alone, or a window's upper end, is therefore no sign that it's stable. Only bare C atoms and chains become graphite, so any other fragments can jam the face, and delay that by over 100 K. IrCl3 (which is assumed to be as volatile as IrI3) leaves as fast as its vapour pressure in the model allows at 525 to 600 °C in rev-vdW-DF2; 575 to 650 °C in r²SCAN+rVV10; 550 to 650 °C in optB88-vdW. That rate is an upper bound, and the pressure can be several powers of ten off, so any etching, onset or end of growth there is unsure."}, {"member": "N2H4", "note": "With shared crowding, 100 K. The precursor's carbon has no sink in the model's main runs, so any that stays shuts the face, and limits the growth by assumption. A lack of deposition by the precursor alone, or a window's upper end, is therefore no sign that it's stable. Only bare C atoms and chains become graphite, so any other fragments can jam the face, and delay that by over 100 K. IrCl3 (which is assumed to be as volatile as IrI3) leaves as fast as its vapour pressure in the model allows at 525 to 600 °C in rev-vdW-DF2; 575 to 650 °C in r²SCAN+rVV10; 550 to 650 °C in optB88-vdW. That rate is an upper bound, and the pressure can be several powers of ten off, so any etching, onset or end of growth there is unsure. Near or below the simulated amounts of NH*, DFT's layers rebuild the face or react, so their saturation is unsure, and a real face may go on reacting.", "RPBE": 0.0}, {"member": "N2O", "note": "With shared crowding, 0 K. The precursor's carbon has no sink in the model's main runs, so any that stays shuts the face, and limits the growth by assumption. A lack of deposition by the precursor alone, or a window's upper end, is therefore no sign that it's stable. Only bare C atoms and chains become graphite, so any other fragments can jam the face, and delay that by over 100 K. IrCl3 (which is assumed to be as volatile as IrI3) or IrO3 leaves as fast as its vapour pressure in the model allows at 325 to 475 and 525 to 600 °C in rev-vdW-DF2; 500 to 650 °C in r²SCAN+rVV10; 325 to 650 °C in optB88-vdW. That rate is an upper bound, and the pressure can be several powers of ten off, so any etching, onset or end of growth there is unsure.", "RPBE": 0.0}, {"member": "NH3", "note": "The precursor's carbon has no sink in the model's main runs, so any that stays shuts the face, and limits the growth by assumption. A lack of deposition by the precursor alone, or a window's upper end, is therefore no sign that it's stable. Only bare C atoms and chains become graphite, so any other fragments can jam the face, and delay that by over 100 K. IrCl3 (which is assumed to be as volatile as IrI3) leaves as fast as its vapour pressure in the model allows at 525 to 600 °C in rev-vdW-DF2; 575 to 650 °C in r²SCAN+rVV10; 550 to 650 °C in optB88-vdW. That rate is an upper bound, and the pressure can be several powers of ten off, so any etching, onset or end of growth there is unsure.", "rev-vdW-DF2": 0.0, "r²SCAN+rVV10": 0.0, "optB88-vdW": 0.0, "RPBE": 0.0}, {"member": "NH3 and then H2", "note": "The precursor's carbon has no sink in the model's main runs, so any that stays shuts the face, and limits the growth by assumption. A lack of deposition by the precursor alone, or a window's upper end, is therefore no sign that it's stable. Only bare C atoms and chains become graphite, so any other fragments can jam the face, and delay that by over 100 K. IrCl3 (which is assumed to be as volatile as IrI3) leaves as fast as its vapour pressure in the model allows at 525 to 600 °C in rev-vdW-DF2; 575 to 650 °C in r²SCAN+rVV10; 550 to 650 °C in optB88-vdW. That rate is an upper bound, and the pressure can be several powers of ten off, so any etching, onset or end of growth there is unsure."}, {"member": "O2", "note": "The model keeps such atoms on top, for another dose to remove, so a real film may be less pure, or that solid. The precursor's carbon has no sink in the model's main runs, so any that stays shuts the face, and limits the growth by assumption. A lack of deposition by the precursor alone, or a window's upper end, is therefore no sign that it's stable. Only bare C atoms and chains become graphite, so any other fragments can jam the face, and delay that by over 100 K. IrCl3 (which is assumed to be as volatile as IrI3) or IrO2 or IrO3 leaves as fast as its vapour pressure in the model allows at 325 to 650 °C in rev-vdW-DF2; 500 to 650 °C in r²SCAN+rVV10; 325 to 650 °C in optB88-vdW. That rate is an upper bound, and the pressure can be several powers of ten off, so any etching, onset or end of growth there is unsure.", "r²SCAN+rVV10": 0.0, "RPBE": 0.0}, {"member": "O2 and then CH3OH", "note": "The model keeps such atoms on top, for another dose to remove, so a real film may be less pure, or that solid. The precursor's carbon has no sink in the model's main runs, so any that stays shuts the face, and limits the growth by assumption. A lack of deposition by the precursor alone, or a window's upper end, is therefore no sign that it's stable. Only bare C atoms and chains become graphite, so any other fragments can jam the face, and delay that by over 100 K. IrCl3 (which is assumed to be as volatile as IrI3) or IrO2 or IrO3 leaves as fast as its vapour pressure in the model allows at 325 to 650 °C in rev-vdW-DF2; 500 to 650 °C in r²SCAN+rVV10; 325 to 650 °C in optB88-vdW. That rate is an upper bound, and the pressure can be several powers of ten off, so any etching, onset or end of growth there is unsure.", "r²SCAN+rVV10": 0.0, "RPBE": 0.0}, {"member": "O2 and then H2", "note": "The model keeps such atoms on top, for another dose to remove, so a real film may be less pure, or that solid. The precursor's carbon has no sink in the model's main runs, so any that stays shuts the face, and limits the growth by assumption. A lack of deposition by the precursor alone, or a window's upper end, is therefore no sign that it's stable. Only bare C atoms and chains become graphite, so any other fragments can jam the face, and delay that by over 100 K. IrCl3 (which is assumed to be as volatile as IrI3) or IrO2 or IrO3 leaves as fast as its vapour pressure in the model allows at 325 to 650 °C in rev-vdW-DF2; 500 to 650 °C in r²SCAN+rVV10; 325 to 650 °C in optB88-vdW. That rate is an upper bound, and the pressure can be several powers of ten off, so any etching, onset or end of growth there is unsure.", "RPBE": 0.0}, {"member": "O2 and then NH3", "note": "With shared crowding, 75 K. The model keeps such atoms on top, for another dose to remove, so a real film may be less pure, or that solid. The precursor's carbon has no sink in the model's main runs, so any that stays shuts the face, and limits the growth by assumption. A lack of deposition by the precursor alone, or a window's upper end, is therefore no sign that it's stable. Only bare C atoms and chains become graphite, so any other fragments can jam the face, and delay that by over 100 K. IrCl3 (which is assumed to be as volatile as IrI3) or IrO2 or IrO3 leaves as fast as its vapour pressure in the model allows at 325 to 650 °C in rev-vdW-DF2; 500 to 650 °C in r²SCAN+rVV10; 325 to 650 °C in optB88-vdW. That rate is an upper bound, and the pressure can be several powers of ten off, so any etching, onset or end of growth there is unsure.", "rev-vdW-DF2": 100.0, "RPBE": 0.0}, {"member": "O3", "note": "The precursor's carbon has no sink in the model's main runs, so any that stays shuts the face, and limits the growth by assumption. A lack of deposition by the precursor alone, or a window's upper end, is therefore no sign that it's stable. Only bare C atoms and chains become graphite, so any other fragments can jam the face, and delay that by over 100 K. IrCl3 (which is assumed to be as volatile as IrI3) or IrO2 or IrO3 leaves as fast as its vapour pressure in the model allows at 325 to 350 and 425 to 650 °C in rev-vdW-DF2; 500 to 650 °C in r²SCAN+rVV10; 325 to 650 °C in optB88-vdW. That rate is an upper bound, and the pressure can be several powers of ten off, so any etching, onset or end of growth there is unsure. At 50 °C that gas's vapour pressure is about 1e-21 Pa in rev-vdW-DF2, 1e-30 Pa in r²SCAN+rVV10, 1e-22 Pa in optB88-vdW and 1e2 Pa in RPBE. Near or below the simulated amounts of O*, DFT's layers rebuild the face or react, so their saturation is unsure, and a real face may go on reacting.", "rev-vdW-DF2": 0.0, "optB88-vdW": 0.0, "RPBE": 0.0}, {"member": "O3 and then H2", "note": "With shared crowding, 100 K. The model keeps such atoms on top, for another dose to remove, so a real film may be less pure, or that solid. The precursor's carbon has no sink in the model's main runs, so any that stays shuts the face, and limits the growth by assumption. A lack of deposition by the precursor alone, or a window's upper end, is therefore no sign that it's stable. Only bare C atoms and chains become graphite, so any other fragments can jam the face, and delay that by over 100 K. IrCl3 (which is assumed to be as volatile as IrI3) or IrO2 or IrO3 leaves as fast as its vapour pressure in the model allows at 325 to 350 and 425 to 650 °C in rev-vdW-DF2; 500 to 650 °C in r²SCAN+rVV10; 325 to 650 °C in optB88-vdW. That rate is an upper bound, and the pressure can be several powers of ten off, so any etching, onset or end of growth there is unsure.", "RPBE": 0.0}, {"member": "Si2H6", "note": "The precursor's carbon has no sink in the model's main runs, so any that stays shuts the face, and limits the growth by assumption. A lack of deposition by the precursor alone, or a window's upper end, is therefore no sign that it's stable. Only bare C atoms and chains become graphite, so any other fragments can jam the face, and delay that by over 100 K. IrCl3 (which is assumed to be as volatile as IrI3) leaves as fast as its vapour pressure in the model allows at 525 to 600 °C in rev-vdW-DF2; 575 to 650 °C in r²SCAN+rVV10; 550 to 650 °C in optB88-vdW. That rate is an upper bound, and the pressure can be several powers of ten off, so any etching, onset or end of growth there is unsure. It may be saturated, since one layer of Si or B can reduce about 70. ", "rev-vdW-DF2": 0.0, "r²SCAN+rVV10": 0.0, "optB88-vdW": 0.0, "RPBE": 0.0}, {"member": "SiH(CH3)3", "note": "The precursor's carbon has no sink in the model's main runs, so any that stays shuts the face, and limits the growth by assumption. A lack of deposition by the precursor alone, or a window's upper end, is therefore no sign that it's stable. Only bare C atoms and chains become graphite, so any other fragments can jam the face, and delay that by over 100 K. IrCl3 (which is assumed to be as volatile as IrI3) leaves as fast as its vapour pressure in the model allows at 525 to 625 °C in rev-vdW-DF2; 575 to 650 °C in r²SCAN+rVV10; 550 to 650 °C in optB88-vdW. That rate is an upper bound, and the pressure can be several powers of ten off, so any etching, onset or end of growth there is unsure.", "rev-vdW-DF2": 0.0, "r²SCAN+rVV10": 0.0, "optB88-vdW": 0.0, "RPBE": 0.0}, {"member": "SiH4", "note": "The precursor's carbon has no sink in the model's main runs, so any that stays shuts the face, and limits the growth by assumption. A lack of deposition by the precursor alone, or a window's upper end, is therefore no sign that it's stable. Only bare C atoms and chains become graphite, so any other fragments can jam the face, and delay that by over 100 K. IrCl3 (which is assumed to be as volatile as IrI3) leaves as fast as its vapour pressure in the model allows at 525 to 600 °C in rev-vdW-DF2; 575 to 650 °C in r²SCAN+rVV10; 550 to 650 °C in optB88-vdW. That rate is an upper bound, and the pressure can be several powers of ten off, so any etching, onset or end of growth there is unsure. It may be saturated, since one layer of Si or B can reduce about 70. Only thresholds tell the two apart, so it may still rise in step with the dose.", "rev-vdW-DF2": 0.0, "r²SCAN+rVV10": 0.0, "optB88-vdW": 0.0, "RPBE": 0.0}, {"member": "Zn(C2H5)2", "note": "The precursor's carbon has no sink in the model's main runs, so any that stays shuts the face, and limits the growth by assumption. A lack of deposition by the precursor alone, or a window's upper end, is therefore no sign that it's stable. Only bare C atoms and chains become graphite, so any other fragments can jam the face, and delay that by over 100 K. That rate is an upper bound, and the pressure can be several powers of ten off, so any etching, onset or end of growth there is unsure. It may be saturated, since one layer of Zn can reduce about 45 of a monohalide. ", "rev-vdW-DF2": 0.0, "r²SCAN+rVV10": 0.0, "optB88-vdW": 0.0}, {"member": "chd", "note": "With shared crowding, 50 K. The precursor's carbon has no sink in the model's main runs, so any that stays shuts the face, and limits the growth by assumption. A lack of deposition by the precursor alone, or a window's upper end, is therefore no sign that it's stable. Only bare C atoms and chains become graphite, so any other fragments can jam the face, and delay that by over 100 K. IrCl3 (which is assumed to be as volatile as IrI3) leaves as fast as its vapour pressure in the model allows at 525 to 600 °C in rev-vdW-DF2; 575 to 650 °C in r²SCAN+rVV10; 550 to 650 °C in optB88-vdW. That rate is an upper bound, and the pressure can be several powers of ten off, so any etching, onset or end of growth there is unsure.", "optB88-vdW": 0.0, "RPBE": 0.0}]}]}